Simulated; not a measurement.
{"material": "Fm-3m Rh(110) on R-3m RbNdSe₂(0001)", "family": "metals on semiconductors and insulators", "design": {"substrate": "RbNdSe2", "film": "Rh", "fit": 1}, "method": "One abrupt interface between two stoichiometric slabs in vacuum, at 0 K, with the film strained to the substrate. Indices are on the axes of each space group's standard setting. Each crystal was relaxed beforehand in r²SCAN+rVV10 in VASP. The learned potential PET-MAD ranked its faces and endings, and with D3 chose the arrangement, and but for magnetic metals and some other magnets set the film's thinning and inner displacements and each slab's far face, which DFT holds as they are. r²SCAN+rVV10 in our DFT code (PAW, 480 eV, dipole correction) relaxed up to 6 Å on each side of the interface, and the same atoms of each slab alone, for up to three pairs of endings. The values are those of the pair with the highest work of separation less the cost of its two cuts, which is the potential's less what the bare slabs gain in DFT. Band edges are those of the unstrained bulk crystals in HSE06, plus any spin–orbit shift from r²SCAN in VASP, lined up by the atoms' potentials in each slab's middle, and followed to the interface along any field there.", "check_against_measurements": {"summary": "The barriers were compared with published measurements on 249 pairs, whatever face was measured and with a pair's two barriers related by its measured gap, and were 0.45 eV off for electrons and 0.53 for holes (root mean square), with the largest misses on wide gaps. Their differences between two substrates under one metal beat predicting none, though for electrons only narrowly without the gaps of over 5 eV, but those between two metals on one substrate didn't: they were 0.44 eV off against 0.38, though 70% of those measured at 0.2 eV or more had the right sign. The works were compared with those of 62 pairs, mostly from liquid drops on ceramics or glass and then raised by 28% (the median by which the solid metals' calculated surface energies exceed their liquids' measured surface tensions), and were 0.76 J/m² too high on average, most of all on nitrides, SiC and diamond, and their differences were worse than predicting none (1.04 against 0.54 J/m²). The dipole is unchecked. Where two metals' barriers were calculated to differ by 0.65 eV or more, the measured difference was typically a third of that, so a ranking of metals is the calculation's, and may not hold in real contacts. The 25 electron barriers that were calculated at 0.6 eV or less, with 1.5 eV or more for holes, were 0.5 eV too low on average. About a fifth of the library was added after this comparison: most of its magnets, ordered alloys and semimetals, every crystal of over 24 atoms, and those with Pr, Nd or a noble gas. Eleven electron barriers with those metals, seven of them Cr's, were then 0.77 eV off, or 0.43 without Cr on BN, which was 2.2 eV too low. Three more were stopped unfinished.", "properties": {"electron barrier": {"bar": "missed, with an error in a change of substrate of 0.63 eV, against a bar of 0.40 and 1.31 for predicting no change", "least_change_taken_as_resolved": "0.65 eV"}, "hole barrier": {"bar": "missed, with an error in a change of substrate of 0.80 eV, against a bar of 0.40 and 1.71 for predicting no change", "least_change_taken_as_resolved": "0.8 eV"}}, "failed": {"a barrier's change between two metals on one substrate": "an error of 0.44 eV, against a bar of 0.40 and 0.38 for predicting no change", "work of separation": "an error in a change of 1.04 J/m², against a bar of 0.45 and 0.54 for predicting no change"}}, "known_limit": "Against measurements of liquid metals on crystals with a gap, this method's works of separation did worse than predicting no change. They are those of ideal, clean faces, and can be many times the measured ones, above all on diamond, SiC and nitrides.", "warnings": ["The 4f electrons of Nd are held in the core, as for a trivalent atom, by pslibrary's PAW files with an added f projector that was set by agreement with VASP.", "In real RbNdSe₂, 4f levels can lie inside this gap, which may then be narrower, and neither code has them.", "Nothing tests how far the two crystals would react in time, or whether this interface could be grown. Other faces, endings or oxygen contents can give very different values."], "caution": "Some of these results are doubtful; see the notes after them.", "substrate": {"formula": "RbNdSe2", "space_group": "R-3m", "lattice_lengths_A": [4.344, 4.344, 23.773], "face": "(0001)", "cells_in_the_ending": 2, "outer_planes_before_relaxing": "Rb, Se₂ at 2.4 Å", "on_the_relaxed_bare_face": "each element's outermost atom lies at a depth of 0.0 Å for Rb, 2.0 Å for Se and 3.6 Å for Nd", "hse06_gap_eV": 2.51, "r2scan_rvv10_gap_without_spin_orbit_coupling_eV": 2.18, "spin_orbit_coupling_included": true, "bare_ionisation_energy_eV": 2.2, "bare_electron_affinity_eV": -0.31}, "film": {"formula": "Rh", "space_group": "Fm-3m", "lattice_lengths_A": [3.795, 3.795, 3.795], "face": "(110)", "cells_in_the_ending": 1, "outer_planes_before_relaxing": "Rh, Rh at 1.3 Å, Rh at 2.7 Å", "note": "The lattice lengths are the unstrained crystal's, and the bare levels the strained film's.", "bare_work_function_eV": 4.61}, "fit": "10 cells of Rh(110) on 6 of RbNdSe₂(0001), with [3-32] along [1-210], in 98.0 Å² and 162 atoms; the film is strained by −0.9% and −2.9% in the plane and +1.6% along its normal", "values": {"electron_barrier_eV": 2.43, "hole_barrier_eV": 0.08, "work_of_separation_J_per_m2": 0.36, "shortest_distance_across_A": 3.09, "interface_dipole_eV": 2.5}, "standard_errors": {"electron_barrier_eV": 0.2, "hole_barrier_eV": 0.2, "interface_dipole_eV": 0.2}, "definitions": {"electron_barrier_eV": "The substrate's conduction edge less the Fermi level.", "hole_barrier_eV": "The Fermi level less the substrate's valence edge.", "work_of_separation_J_per_m2": "The energy to part the interface into two relaxed slabs, with the film still strained.", "shortest_distance_across_A": "The shortest distance between an atom of the substrate and one of the film.", "interface_dipole_eV": "How far joining raises the film's levels against the substrate's, from where a common vacuum level puts them.", "standard_errors": "Rough allowances for tied endings, a field in a slab, charge in r²SCAN's bands or a semimetal's gap on the k-mesh. They aren't statistical, and leave out the method's own error."}, "search": ["the learned potential PET-MAD, with D3's dispersion, relaxed 32 placings, and has a work of separation of 0.50 J/m² for this one", "RbNdSe₂(0001) is made neutral by a partly filled outer plane, and ends, before relaxing and in 2 cells of its face, in Rb, Se₂ at 2.4 Å", "the potential has no spin, and was given La in place of Nd"], "other_endings": [], "bonding": "shortest distance across 3.09 Å (Rh–Rb, the film's atom first); contacts within 1.17 times their covalent radii and 0.7 Å of both atoms' shortest: Rh–Rb 7.1 per nm² at 3.09–4.00 Å", "structure": {"cell_A": [[-8.688, 0.0, 0.0], [-2.172, -11.286, 0.0], [0.0, 0.0, 50.4]], "symbols": "Rb Se Se Nd Nd Se Se Rb Rb Se Se Nd Nd Se Se Rb Rb Se Se Nd Nd Se Se Rb Rb Se Se Nd Nd Se Se Rb Rb Se Se Nd Nd Se Se Rb Rb Se Se Nd Nd Se Se Rb Rb Se Se Nd Nd Se Se Rb Rb Se Se Nd Nd Se Se Rb Rb Se Se Nd Nd Se Se Rb Rh Rh Rh Rh Rh Rh Rh Rh Rh Rh Rh Rh Rh Rh Rh Rh Rh Rh Rh Rh Rh Rh Rh Rh Rh Rh Rh Rh Rh Rh Rh Rh Rh Rh Rh Rh Rh Rh Rh Rh Rh Rh Rh Rh Rh Rh Rh Rh Rh Rh Rh Rh Rh Rh Rh Rh Rh Rh Rh Rh Rh Rh Rh Rh Rh Rh Rh Rh Rh Rh Rh Rh Rh Rh Rh Rh Rh Rh Rh Rh Rh Rh Rh Rh Rh Rh Rh Rh Rh Rh", "substrate_atoms": 72, "positions_from_the_learned_potential_A": [[-8.72, -7.54, 6.83], [-2.18, -8.78, 8.9], [-8.69, -5.02, 8.87], [-6.5, -6.26, 10.52], [-2.19, -6.28, 10.55], [-8.69, -7.52, 12.19], [-4.34, -7.52, 12.19], [-8.69, -5.02, 14.54], [-2.17, -8.78, 14.54], [-2.17, -6.27, 16.89], [-6.52, -6.27, 16.89], [-4.34, -7.52, 18.5], [-8.69, -7.52, 18.5], [-8.69, -5.02, 20.12], [-2.17, -8.78, 20.12], [-6.52, -6.27, 22.47], [-2.17, -6.27, 22.47], [-8.73, -7.54, 24.76], [-4.34, -7.54, 24.74], [-2.23, -8.78, 26.52], [-8.67, -5.02, 26.4], [-6.51, -6.27, 27.99], [-2.16, -6.24, 28.08], [-8.59, -7.5, 30.21], [-4.37, -0.02, 6.83], [-6.52, -1.26, 8.9], [-6.52, -8.78, 8.87], [-4.33, -10.02, 10.52], [-8.71, -10.04, 10.55], [-4.34, -0.0, 12.19], [-8.69, -0.0, 12.19], [-6.52, -8.78, 14.54], [-6.52, -1.25, 14.54], [-8.69, -10.03, 16.89], [-4.34, -10.03, 16.89], [-8.69, -0.0, 18.5], [-4.34, -0.0, 18.5], [-6.52, -8.78, 20.12], [-6.52, -1.25, 20.12], [-4.34, -10.03, 22.47], [-8.69, -10.03, 22.47], [-6.51, -11.27, 24.7], [-2.17, -11.24, 24.72], [-6.51, -1.25, 26.35], [-6.51, -8.78, 26.42], [-4.42, -10.1, 28.05], [-8.71, -10.04, 27.99], [-4.78, -0.34, 30.2], [-2.2, -3.78, 6.83], [-4.35, -5.02, 8.9], [-2.18, -1.25, 8.87], [-8.67, -2.5, 10.52], [-4.36, -2.52, 10.55], [-2.17, -3.76, 12.19], [-6.52, -3.76, 12.19], [-2.17, -1.25, 14.54], [-4.34, -5.02, 14.54], [-4.34, -2.51, 16.89], [-8.69, -2.51, 16.89], [-6.52, -3.76, 18.5], [-2.17, -3.76, 18.5], [-2.17, -1.25, 20.12], [-4.34, -5.02, 20.12], [-8.69, -2.51, 22.47], [-4.34, -2.51, 22.47], [-2.17, -3.78, 24.72], [-6.5, -3.77, 24.71], [-4.34, -5.05, 26.44], [-2.15, -1.24, 26.37], [-8.62, -2.47, 27.93], [-4.33, -2.53, 27.93], [-2.01, -3.5, 30.09], [-9.06, -9.22, 43.57], [-6.45, -0.19, 42.33], [-6.67, -10.34, 40.95], [-6.45, -0.19, 39.57], [-9.06, -9.21, 38.26], [-6.45, -0.19, 36.92], [-9.06, -9.22, 35.55], [-6.45, -0.2, 34.16], [-9.06, -9.24, 32.94], [-8.4, -1.32, 43.57], [-7.97, -3.57, 42.33], [-6.02, -2.44, 40.95], [-7.97, -3.57, 39.57], [-8.41, -1.31, 38.26], [-7.97, -3.57, 36.92], [-8.41, -1.31, 35.53], [-7.98, -3.56, 34.18], [-8.4, -1.32, 32.91], [-1.24, -4.7, 43.57], [-9.49, -6.96, 42.33], [-7.54, -5.83, 40.95], [-9.49, -6.96, 39.57], [-1.24, -4.7, 38.26], [-9.49, -6.96, 36.92], [-1.24, -4.7, 35.56], [-9.49, -6.97, 34.16], [-1.23, -4.73, 32.95], [-6.67, -10.35, 43.57], [-4.06, -1.31, 42.33], [-2.11, -0.19, 40.95], [-4.06, -1.31, 39.57], [-6.67, -10.34, 38.26], [-4.06, -1.31, 36.92], [-6.67, -10.34, 35.55], [-4.06, -1.31, 34.15], [-6.66, -10.31, 32.96], [-6.02, -2.45, 43.57], [-5.58, -4.7, 42.33], [-3.63, -3.57, 40.95], [-5.58, -4.7, 39.57], [-6.02, -2.44, 38.26], [-5.58, -4.7, 36.92], [-6.02, -2.44, 35.54], [-5.58, -4.7, 34.19], [-6.02, -2.47, 32.92], [-7.54, -5.83, 43.57], [-7.1, -8.09, 42.33], [-5.15, -6.96, 40.95], [-7.1, -8.09, 39.57], [-7.54, -5.83, 38.26], [-7.1, -8.09, 36.92], [-7.54, -5.83, 35.55], [-7.11, -8.07, 34.16], [-7.52, -5.81, 32.94], [-2.76, -8.09, 43.57], [-2.33, -10.34, 42.33], [-9.06, -9.21, 40.95], [-2.33, -10.34, 39.57], [-2.76, -8.09, 38.26], [-2.33, -10.35, 36.92], [-2.76, -8.09, 35.54], [-2.33, -10.35, 34.17], [-2.76, -8.09, 32.91], [-2.11, -0.19, 43.57], [-1.67, -2.44, 42.33], [-8.41, -1.31, 40.95], [-1.67, -2.44, 39.57], [-2.11, -0.19, 38.26], [-1.67, -2.44, 36.92], [-2.11, -0.19, 35.53], [-1.68, -2.44, 34.14], [-2.1, -0.18, 32.92], [-3.63, -3.58, 43.57], [-3.19, -5.83, 42.33], [-1.24, -4.7, 40.95], [-3.19, -5.83, 39.57], [-3.63, -3.57, 38.26], [-3.2, -5.83, 36.92], [-3.63, -3.57, 35.55], [-3.2, -5.83, 34.17], [-3.65, -3.59, 32.94], [-5.15, -6.96, 43.57], [-4.71, -9.21, 42.33], [-2.76, -8.09, 40.95], [-4.71, -9.21, 39.57], [-5.15, -6.96, 38.26], [-4.71, -9.21, 36.92], [-5.15, -6.96, 35.54], [-4.71, -9.2, 34.18], [-5.15, -6.96, 32.91]], "relaxed_positions_A": [[-8.72, -7.54, 6.83], [-2.18, -8.78, 8.9], [-8.69, -5.02, 8.87], [-6.5, -6.26, 10.52], [-2.19, -6.28, 10.55], [-8.69, -7.52, 12.19], [-4.34, -7.52, 12.19], [-8.69, -5.02, 14.54], [-2.17, -8.78, 14.54], [-2.17, -6.27, 16.89], [-6.52, -6.27, 16.89], [-4.34, -7.52, 18.5], [-8.69, -7.52, 18.5], [-8.69, -5.02, 20.12], [-2.17, -8.78, 20.12], [-6.52, -6.27, 22.47], [-2.17, -6.27, 22.47], [-8.71, -7.54, 24.81], [-4.34, -7.54, 24.81], [-2.22, -8.79, 26.48], [-8.67, -5.01, 26.4], [-6.52, -6.27, 27.99], [-2.16, -6.25, 28.01], [-8.64, -7.5, 30.15], [-4.37, -0.02, 6.83], [-6.52, -1.26, 8.9], [-6.52, -8.78, 8.87], [-4.33, -10.02, 10.52], [-8.71, -10.04, 10.55], [-4.34, 0.0, 12.19], [-8.69, 0.0, 12.19], [-6.52, -8.78, 14.54], [-6.52, -1.25, 14.54], [-8.69, -10.03, 16.89], [-4.34, -10.03, 16.89], [-8.69, 0.0, 18.5], [-4.34, 0.0, 18.5], [-6.52, -8.78, 20.12], [-6.52, -1.25, 20.12], [-4.34, -10.03, 22.47], [-8.69, -10.03, 22.47], [-6.52, -11.28, 24.78], [-2.17, -11.26, 24.79], [-6.53, -1.25, 26.38], [-6.51, -8.78, 26.43], [-4.39, -10.07, 28.04], [-8.71, -10.03, 27.99], [-4.56, -0.19, 30.11], [-2.2, -3.78, 6.83], [-4.35, -5.02, 8.9], [-2.18, -1.25, 8.87], [-8.67, -2.5, 10.52], [-4.36, -2.52, 10.55], [-2.17, -3.76, 12.19], [-6.52, -3.76, 12.19], [-2.17, -1.25, 14.54], [-4.34, -5.02, 14.54], [-4.34, -2.51, 16.89], [-8.69, -2.51, 16.89], [-6.52, -3.76, 18.5], [-2.17, -3.76, 18.5], [-2.17, -1.25, 20.12], [-4.34, -5.02, 20.12], [-8.69, -2.51, 22.47], [-4.34, -2.51, 22.47], [-2.18, -3.77, 24.79], [-6.5, -3.77, 24.78], [-4.36, -5.04, 26.43], [-2.15, -1.24, 26.38], [-8.65, -2.49, 27.95], [-4.34, -2.52, 27.94], [-2.08, -3.62, 30.04], [-9.06, -9.22, 43.59], [-6.46, -0.19, 42.35], [-6.67, -10.34, 40.98], [-6.46, -0.19, 39.59], [-9.06, -9.22, 38.28], [-6.46, -0.19, 36.94], [-9.06, -9.22, 35.57], [-6.45, -0.2, 34.2], [-9.07, -9.24, 32.96], [-8.41, -1.32, 43.59], [-7.98, -3.57, 42.35], [-6.02, -2.44, 40.98], [-7.98, -3.57, 39.59], [-8.41, -1.32, 38.28], [-7.98, -3.57, 36.94], [-8.41, -1.31, 35.55], [-7.98, -3.57, 34.21], [-8.41, -1.31, 32.93], [-1.24, -4.71, 43.59], [-9.5, -6.96, 42.35], [-7.54, -5.83, 40.98], [-9.5, -6.96, 39.59], [-1.24, -4.7, 38.28], [-9.5, -6.96, 36.94], [-1.24, -4.7, 35.58], [-9.49, -6.97, 34.19], [-1.24, -4.72, 32.97], [-6.67, -10.35, 43.59], [-4.07, -1.32, 42.35], [-2.11, -0.19, 40.98], [-4.07, -1.32, 39.59], [-6.67, -10.34, 38.28], [-4.07, -1.32, 36.94], [-6.67, -10.34, 35.57], [-4.07, -1.31, 34.19], [-6.67, -10.32, 32.97], [-6.02, -2.45, 43.59], [-5.59, -4.7, 42.35], [-3.63, -3.57, 40.98], [-5.59, -4.7, 39.59], [-6.02, -2.44, 38.28], [-5.59, -4.7, 36.94], [-6.02, -2.45, 35.56], [-5.59, -4.71, 34.22], [-6.03, -2.46, 32.94], [-7.54, -5.83, 43.59], [-7.11, -8.09, 42.35], [-5.15, -6.96, 40.98], [-7.11, -8.09, 39.59], [-7.54, -5.83, 38.28], [-7.11, -8.08, 36.94], [-7.55, -5.83, 35.57], [-7.11, -8.08, 34.2], [-7.53, -5.81, 32.95], [-2.76, -8.09, 43.59], [-2.33, -10.34, 42.35], [-9.06, -9.21, 40.98], [-2.33, -10.34, 39.59], [-2.76, -8.09, 38.28], [-2.33, -10.35, 36.94], [-2.76, -8.09, 35.56], [-2.33, -10.35, 34.21], [-2.76, -8.09, 32.94], [-2.11, -0.19, 43.59], [-1.68, -2.44, 42.35], [-8.41, -1.31, 40.98], [-1.68, -2.44, 39.59], [-2.11, -0.19, 38.28], [-1.68, -2.44, 36.94], [-2.11, -0.19, 35.56], [-1.68, -2.44, 34.19], [-2.11, -0.18, 32.94], [-3.63, -3.58, 43.59], [-3.2, -5.83, 42.35], [-1.24, -4.7, 40.98], [-3.2, -5.83, 39.59], [-3.63, -3.57, 38.28], [-3.2, -5.83, 36.94], [-3.63, -3.57, 35.57], [-3.2, -5.84, 34.2], [-3.65, -3.58, 32.96], [-5.15, -6.96, 43.59], [-4.72, -9.22, 42.35], [-2.76, -8.09, 40.98], [-4.72, -9.22, 39.59], [-5.15, -6.96, 38.28], [-4.72, -9.21, 36.94], [-5.15, -6.96, 35.56], [-4.71, -9.21, 34.21], [-5.15, -6.95, 32.93]], "largest_force_eV_per_A": 0.032}, "notes_on_the_results": {"warnings": ["RbNdSe₂'s bare levels, and so the dipole, are those of its partly filled plane, and may be far from a real surface's. So may the line-up, where the crystals hardly bond.", "The Fermi level has reached r²SCAN's own valence band, whose carriers hold it back, so the barriers are less sure. The edges are read just behind the relaxed atoms."]}, "run_times": ["structure search with the learned potential PET-MAD and D3 (162 atoms): 225 s on 16 vCPUs (AMD EPYC).", "r²SCAN+rVV10 potentials and edges of a bulk crystal in our DFT code (4 atoms): 5 s on 16 vCPUs (AMD EPYC).", "HSE06 band edges of a bulk crystal in our DFT code (4 atoms): 32 s on 16 vCPUs (AMD EPYC).", "r²SCAN+rVV10 relaxation of a slab in our DFT code, 3 runs (72 to 162 atoms): 58 to 1,548 s each on 16 vCPUs (AMD EPYC).", "r²SCAN+rVV10 single point of a slab in our DFT code (162 atoms): 784 s on 60 vCPUs (Intel Xeon).", "r²SCAN+rVV10 single point of a slab in our DFT code, 2 runs (72 to 90 atoms): 65 to 137 s each on 16 vCPUs (AMD EPYC)."]}